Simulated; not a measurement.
{"material": "I4₁/amd YSi₂(103) on Pcca BiGaO₃(001)", "family": "metals on semiconductors and insulators", "design": {"substrate": "BiGaO3", "film": "YSi2", "fit": 1}, "method": "One abrupt interface between two stoichiometric slabs in vacuum, at 0 K, with the film strained to the substrate. Indices are on the axes of each space group's standard setting. Each crystal was relaxed beforehand in r²SCAN+rVV10 in VASP. The learned potential PET-MAD ranked its faces and endings, and with D3 chose the arrangement, and but for magnetic metals and some other magnets set the film's thinning and inner displacements and each slab's far face, which DFT holds as they are. r²SCAN+rVV10 in our DFT code (PAW, 480 eV, dipole correction) relaxed up to 6 Å on each side of the interface, and the same atoms of each slab alone, for up to three pairs of endings. The values are those of the pair with the highest work of separation less the cost of its two cuts, which is the potential's less what the bare slabs gain in DFT. Band edges are those of the unstrained bulk crystals in HSE06, plus any spin–orbit shift from r²SCAN in VASP, lined up by the atoms' potentials in each slab's middle, and followed to the interface along any field there.", "check_against_measurements": {"summary": "The barriers were compared with published measurements on 249 pairs, whatever face was measured and with a pair's two barriers related by its measured gap, and were 0.45 eV off for electrons and 0.53 for holes (root mean square), with the largest misses on wide gaps. Their differences between two substrates under one metal beat predicting none, though for electrons only narrowly without the gaps of over 5 eV, but those between two metals on one substrate didn't: they were 0.44 eV off against 0.38, though 70% of those measured at 0.2 eV or more had the right sign. The works were compared with those of 62 pairs, mostly from liquid drops on ceramics or glass and then raised by 28% (the median by which the solid metals' calculated surface energies exceed their liquids' measured surface tensions), and were 0.76 J/m² too high on average, most of all on nitrides, SiC and diamond, and their differences were worse than predicting none (1.04 against 0.54 J/m²). The dipole is unchecked. Where two metals' barriers were calculated to differ by 0.65 eV or more, the measured difference was typically a third of that, so a ranking of metals is the calculation's, and may not hold in real contacts. The 25 electron barriers that were calculated at 0.6 eV or less, with 1.5 eV or more for holes, were 0.5 eV too low on average. About a fifth of the library was added after this comparison: most of its magnets, ordered alloys and semimetals, every crystal of over 24 atoms, and those with Pr, Nd or a noble gas. Eleven electron barriers with those metals, seven of them Cr's, were then 0.77 eV off, or 0.43 without Cr on BN, which was 2.2 eV too low. Three more were stopped unfinished.", "properties": {"electron barrier": {"bar": "missed, with an error in a change of substrate of 0.63 eV, against a bar of 0.40 and 1.31 for predicting no change", "least_change_taken_as_resolved": "0.65 eV"}, "hole barrier": {"bar": "missed, with an error in a change of substrate of 0.80 eV, against a bar of 0.40 and 1.71 for predicting no change", "least_change_taken_as_resolved": "0.8 eV"}}, "failed": {"a barrier's change between two metals on one substrate": "an error of 0.44 eV, against a bar of 0.40 and 0.38 for predicting no change", "work of separation": "an error in a change of 1.04 J/m², against a bar of 0.45 and 0.54 for predicting no change"}}, "known_limit": "Against measurements of liquid metals on crystals with a gap, this method's works of separation did worse than predicting no change. They are those of ideal, clean faces, and can be many times the measured ones, above all on diamond, SiC and nitrides.", "warnings": ["Nothing tests how far the two crystals would react in time, or whether this interface could be grown. Other faces, endings or oxygen contents can give very different values."], "caution": "Some of these results are doubtful; see the notes after them.", "substrate": {"formula": "BiGaO3", "space_group": "Pcca", "lattice_lengths_A": [5.413, 5.143, 9.878], "face": "(001)", "cells_in_the_ending": 1, "outer_planes_before_relaxing": "O, BiGa at 1.2 Å, O₂ at 2.0 Å, O₂ at 3.0 Å (the cut goes through a plane of O₂, and leaves it partly filled, with O)", "on_the_relaxed_bare_face": "each element's outermost atom lies at a depth of 0.0 Å for O, 1.0 Å for Bi and 1.3 Å for Ga", "hse06_gap_eV": 2.94, "r2scan_rvv10_gap_without_spin_orbit_coupling_eV": 2.34, "spin_orbit_coupling_included": true, "bare_ionisation_energy_eV": 7.15, "bare_electron_affinity_eV": 4.21}, "film": {"formula": "YSi2", "space_group": "I4_1/amd", "lattice_lengths_A": [3.953, 3.953, 14.593], "face": "(103)", "cells_in_the_ending": 1, "outer_planes_before_relaxing": "Si, YSi at 0.8 Å, YSi at 1.6 Å, Si at 2.3 Å", "on_the_relaxed_bare_face": "each element's outermost atom lies at a depth of 0.0 Å for Si and 0.8 Å for Y", "note": "The lattice lengths are the unstrained crystal's, and the bare levels the strained film's.", "bare_work_function_eV": 4.33}, "fit": "3 cells of YSi₂(103) on 4 of BiGaO₃(001), with [33-1] along [100], in 111.4 Å² and 232 atoms; the film is strained by +4.6% and −4.5% in the plane and +0.5% along its normal", "values": {"electron_barrier_eV": 0.76, "hole_barrier_eV": 2.18, "work_of_separation_J_per_m2": 1.01, "shortest_distance_across_A": 1.65, "interface_dipole_eV": -0.63}, "standard_errors": {}, "definitions": {"electron_barrier_eV": "The substrate's conduction edge less the Fermi level.", "hole_barrier_eV": "The Fermi level less the substrate's valence edge.", "work_of_separation_J_per_m2": "The energy to part the interface into two relaxed slabs, with the film still strained.", "shortest_distance_across_A": "The shortest distance between an atom of the substrate and one of the film.", "interface_dipole_eV": "How far joining raises the film's levels against the substrate's, from where a common vacuum level puts them."}, "search": ["the learned potential PET-MAD, with D3's dispersion, relaxed 32 placings, and has a work of separation of 1.03 J/m² for this one", "BiGaO₃ ends, before relaxing and in one cell of its face, in O, BiGa at 1.2 Å, O₂ at 2.0 Å, O₂ at 3.0 Å (the cut goes through a plane of O₂, and leaves it partly filled, with O)", "YSi₂ ends, before relaxing and in one cell of its face, in Si, YSi at 0.8 Å, YSi at 1.6 Å, Si at 2.3 Å"], "other_endings": [], "bonding": "shortest distance across 1.65 Å (Si–O, the film's atom first); contacts within 1.17 times their covalent radii and 0.7 Å of both atoms' shortest: Si–O 2.7 per nm² at 1.65–1.68 Å, Y–O 1.8 per nm² at 2.05–2.36 Å, Si–Bi 1.8 per nm² at 2.89–3.02 Å, Y–Ga 0.9 per nm² at 3.01 Å", "structure": {"cell_A": [[0.0, 10.827, 0.0], [-10.286, -5.413, 0.0], [0.0, 0.0, 46.08]], "symbols": "O Ga Bi O O O O Bi Ga O O Ga Bi O O O O Bi Ga O O Ga Bi O O O O Bi Ga O O Ga Bi O O O O Bi Ga O O Ga Bi O O O O Bi Ga O O Ga Bi O O O O Bi Ga O O Ga Bi O O O O Bi Ga O O Ga Bi O O O O Bi Ga O O Ga Bi O O O O Bi Ga O O Ga Bi O O O O Bi Ga O O Ga Bi O O O O Bi Ga O O Ga Bi O O O O Bi Ga O O Ga Bi O O O O Bi Ga O O Ga Bi O O O O Bi Ga O O Ga Bi O O O O Bi Ga O O Ga Bi O O O O Bi Ga O Si Si Y Y Si Si Si Si Y Y Si Si Si Si Y Y Si Si Si Si Y Y Si Si Si Si Y Y Si Si Si Si Y Y Si Si Si Si Y Y Si Si Si Si Y Y Si Si Si Si Y Y Si Si Si Si Y Y Si Si Si Si Y Y Si Si Si Si Y Y Si Si", "substrate_atoms": 160, "positions_from_the_learned_potential_A": [[-1.75, 3.03, 6.95], [-2.43, 2.04, 8.3], [-5.42, 4.15, 7.96], [-4.23, 2.18, 8.61], [-1.51, 0.54, 8.88], [-1.52, 3.26, 9.58], [-4.26, 4.85, 10.08], [-5.22, 1.34, 10.38], [-2.69, 4.16, 10.72], [-3.26, 2.68, 11.74], [-1.83, -0.01, 11.8], [-2.57, 1.35, 12.85], [-5.14, 4.06, 13.12], [-3.96, 0.51, 13.74], [-1.19, 2.19, 13.74], [-1.19, 4.9, 14.74], [-3.96, 3.22, 14.74], [-5.14, 1.35, 15.37], [-2.57, 4.06, 15.63], [-1.85, 2.71, 16.71], [-3.29, -0.0, 16.71], [-2.57, 1.35, 17.79], [-5.14, 4.06, 18.06], [-3.96, 2.19, 18.68], [-1.19, 0.51, 18.68], [-1.19, 3.22, 19.68], [-3.96, 4.9, 19.68], [-5.14, 1.35, 20.31], [-2.57, 4.06, 20.57], [-3.24, 2.7, 21.73], [-1.88, -0.02, 21.72], [-2.53, 1.36, 22.82], [-5.14, 3.97, 22.96], [-3.57, 0.48, 24.09], [-1.1, 2.15, 23.68], [-1.05, 4.86, 24.74], [-3.97, 3.37, 24.72], [-5.54, 2.08, 26.04], [-2.85, 4.78, 25.04], [-2.86, -0.8, 27.04], [-1.75, 8.44, 6.95], [-2.43, 7.45, 8.3], [-5.42, -1.27, 7.96], [-4.23, 7.59, 8.61], [-1.51, 5.96, 8.88], [-1.52, 8.67, 9.58], [-4.26, -0.57, 10.08], [-5.22, 6.75, 10.38], [-2.69, -1.25, 10.72], [-3.26, 8.09, 11.74], [-1.83, 5.4, 11.8], [-2.57, 6.77, 12.85], [-5.14, -1.35, 13.12], [-3.96, 5.93, 13.74], [-1.19, 7.61, 13.74], [-1.19, -0.51, 14.74], [-3.96, 8.63, 14.74], [-5.14, 6.77, 15.37], [-2.57, 9.47, 15.63], [-1.85, 8.12, 16.71], [-3.29, 5.41, 16.71], [-2.57, 6.77, 17.79], [-5.14, -1.35, 18.06], [-3.96, 7.61, 18.68], [-1.19, 5.93, 18.68], [-1.19, 8.63, 19.68], [-3.96, -0.51, 19.68], [-5.14, 6.77, 20.31], [-2.57, 9.47, 20.57], [-3.32, 8.12, 21.61], [-1.85, 5.4, 21.66], [-2.54, 6.84, 22.65], [-5.23, -1.02, 23.22], [-3.72, 5.95, 23.76], [-1.14, 7.65, 23.58], [-0.94, 10.21, 24.82], [-3.94, 8.69, 24.68], [-5.22, 6.9, 25.25], [-2.72, -0.83, 25.13], [-3.26, 5.81, 26.48], [-6.89, -2.39, 6.95], [-7.58, -3.37, 8.3], [-0.27, 4.15, 7.96], [-9.37, -3.24, 8.61], [-6.65, 5.96, 8.88], [-6.67, -2.15, 9.58], [-9.41, -0.57, 10.08], [-0.08, 1.34, 10.38], [-7.83, -1.25, 10.72], [-8.41, -2.74, 11.74], [-6.97, 5.4, 11.8], [-7.71, -4.06, 12.85], [0.0, 4.06, 13.12], [-9.1, 5.93, 13.74], [-6.33, -3.22, 13.74], [-6.33, -0.51, 14.74], [-9.1, -2.19, 14.74], [0.0, 1.35, 15.37], [-7.71, -1.35, 15.63], [-7.0, -2.71, 16.71], [-8.43, 5.41, 16.71], [-7.71, -4.06, 17.79], [0.0, 4.06, 18.06], [-9.1, -3.22, 18.68], [-6.33, 5.93, 18.68], [-6.33, -2.19, 19.68], [-9.1, -0.51, 19.68], [0.0, 1.35, 20.31], [-7.71, -1.35, 20.57], [-8.45, -2.69, 21.66], [-7.01, 5.42, 21.62], [-7.64, 6.79, 22.71], [-10.21, -1.43, 23.0], [-9.02, 5.97, 23.64], [-6.19, -3.13, 23.43], [-6.52, -0.44, 24.76], [-8.99, -2.23, 24.62], [-10.15, -4.04, 25.28], [-7.42, -1.84, 25.58], [-8.4, 5.33, 26.47], [-6.89, 3.03, 6.95], [-7.58, 2.04, 8.3], [-0.27, 9.56, 7.96], [-9.37, 2.18, 8.61], [-6.65, 0.54, 8.88], [-6.67, 3.26, 9.58], [-9.41, 4.85, 10.08], [-0.08, 6.75, 10.38], [-7.83, 4.16, 10.72], [-8.41, 2.68, 11.74], [-6.97, -0.01, 11.8], [-7.71, 1.35, 12.85], [0.0, 9.47, 13.12], [-9.1, 0.51, 13.74], [-6.33, 2.19, 13.74], [-6.33, 4.9, 14.74], [-9.1, 3.22, 14.74], [0.0, 6.77, 15.37], [-7.71, 4.06, 15.63], [-7.0, 2.71, 16.71], [-8.43, -0.0, 16.71], [-7.71, 1.35, 17.79], [0.0, 9.47, 18.06], [-9.1, 2.19, 18.68], [-6.33, 0.51, 18.68], [-6.33, 3.22, 19.68], [-9.1, 4.9, 19.68], [0.0, 6.77, 20.31], [-7.71, 4.06, 20.57], [-8.48, 2.73, 21.63], [-7.0, 0.02, 21.61], [-7.66, 1.41, 22.68], [-10.18, 4.13, 22.98], [-9.07, 0.51, 23.46], [-6.14, 2.12, 23.39], [-6.37, 5.03, 24.44], [-8.86, 3.15, 24.46], [-10.16, 1.38, 25.04], [-7.52, 3.99, 25.43], [-8.29, -0.77, 27.2], [-8.26, 2.1, 39.13], [-0.35, 4.03, 38.59], [-8.89, 4.83, 38.3], [-0.72, 6.82, 37.66], [-2.53, 4.08, 37.71], [-8.1, 2.44, 36.86], [-6.89, 4.39, 36.11], [-9.11, 0.94, 35.36], [-0.55, 3.63, 35.36], [-9.62, 3.71, 34.54], [-1.03, 6.38, 34.56], [-6.72, 4.77, 33.83], [-2.06, 4.86, 33.08], [-7.74, 3.22, 32.37], [-9.42, 0.49, 32.35], [-8.19, 6.03, 31.62], [-9.95, 3.29, 31.54], [-1.93, 5.19, 30.79], [-0.72, 7.13, 30.13], [-6.38, 5.52, 29.13], [-8.06, 2.83, 29.4], [-10.18, -0.74, 28.56], [-8.58, 5.36, 28.11], [-0.37, 7.46, 27.91], [-1.4, 9.32, 39.13], [-3.77, 5.83, 38.59], [-2.03, 1.22, 38.3], [-4.15, 8.62, 37.66], [-5.96, 5.88, 37.71], [-1.24, 9.66, 36.86], [-0.03, 0.78, 36.11], [-2.25, 8.16, 35.36], [-3.98, 5.43, 35.36], [-2.77, 0.1, 34.54], [-4.46, 8.19, 34.56], [-10.14, -4.25, 33.83], [-5.49, 6.66, 33.08], [-0.86, -0.35, 32.34], [-2.6, 7.7, 32.34], [-1.34, 2.38, 31.52], [-3.04, -0.35, 31.47], [-5.31, 7.0, 30.71], [-4.08, -1.88, 30.0], [-9.69, -3.66, 29.2], [-1.31, 9.95, 29.0], [-3.27, 6.48, 28.42], [-1.55, 2.04, 28.24], [-4.23, -1.54, 27.69], [-4.83, 0.29, 39.13], [-7.2, -3.19, 38.59], [-5.46, 3.03, 38.3], [-7.58, -0.4, 37.66], [-9.39, -3.14, 37.71], [-4.67, 0.64, 36.86], [-3.46, 2.58, 36.11], [-5.68, -0.86, 35.36], [-7.41, -3.59, 35.36], [-6.19, 1.91, 34.54], [-7.89, -0.84, 34.56], [-3.29, 2.97, 33.83], [-8.92, -2.36, 33.08], [-4.28, 1.41, 32.33], [-6.02, -1.35, 32.3], [-4.86, 4.16, 31.53], [-6.51, 1.43, 31.57], [-8.74, -2.01, 30.73], [-7.54, -0.03, 30.07], [-2.88, 3.66, 29.27], [-4.64, 0.97, 29.33], [-6.82, -2.4, 28.47], [-5.11, 3.7, 28.41], [-7.42, 0.56, 27.78]], "relaxed_positions_A": [[-1.75, 3.03, 6.95], [-2.43, 2.04, 8.3], [-5.42, 4.15, 7.96], [-4.23, 2.18, 8.61], [-1.51, 0.54, 8.88], [-1.52, 3.26, 9.58], [-4.26, 4.85, 10.08], [-5.22, 1.34, 10.38], [-2.69, 4.16, 10.72], [-3.26, 2.68, 11.74], [-1.83, -0.01, 11.8], [-2.57, 1.35, 12.85], [-5.14, 4.06, 13.12], [-3.96, 0.51, 13.74], [-1.19, 2.19, 13.74], [-1.19, 4.9, 14.74], [-3.96, 3.22, 14.74], [-5.14, 1.35, 15.37], [-2.57, 4.06, 15.63], [-1.85, 2.71, 16.71], [-3.29, 0.0, 16.71], [-2.57, 1.35, 17.79], [-5.14, 4.06, 18.06], [-3.96, 2.19, 18.68], [-1.19, 0.51, 18.68], [-1.19, 3.22, 19.68], [-3.96, 4.9, 19.68], [-5.14, 1.35, 20.31], [-2.57, 4.06, 20.57], [-3.24, 2.7, 21.73], [-1.9, -0.01, 21.71], [-2.54, 1.36, 22.82], [-5.16, 3.98, 22.95], [-3.56, 0.46, 24.09], [-1.09, 2.14, 23.64], [-1.07, 4.85, 24.68], [-3.98, 3.37, 24.7], [-5.55, 2.12, 26.02], [-2.85, 4.78, 25.02], [-2.89, -0.88, 27.06], [-1.75, 8.44, 6.95], [-2.43, 7.45, 8.3], [-5.42, -1.27, 7.96], [-4.23, 7.59, 8.61], [-1.51, 5.96, 8.88], [-1.52, 8.67, 9.58], [-4.26, -0.57, 10.08], [-5.22, 6.75, 10.38], [-2.69, -1.25, 10.72], [-3.26, 8.09, 11.74], [-1.83, 5.4, 11.8], [-2.57, 6.77, 12.85], [-5.14, -1.35, 13.12], [-3.96, 5.93, 13.74], [-1.19, 7.61, 13.74], [-1.19, -0.51, 14.74], [-3.96, 8.63, 14.74], [-5.14, 6.77, 15.37], [-2.57, 9.47, 15.63], [-1.85, 8.12, 16.71], [-3.29, 5.41, 16.71], [-2.57, 6.77, 17.79], [-5.14, -1.35, 18.06], [-3.96, 7.61, 18.68], [-1.19, 5.93, 18.68], [-1.19, 8.63, 19.68], [-3.96, -0.51, 19.68], [-5.14, 6.77, 20.31], [-2.57, 9.47, 20.57], [-3.32, 8.14, 21.63], [-1.86, 5.42, 21.64], [-2.54, 6.85, 22.65], [-5.22, -1.01, 23.21], [-3.73, 5.94, 23.75], [-1.15, 7.66, 23.59], [-0.95, 10.22, 24.82], [-3.96, 8.7, 24.68], [-5.21, 6.91, 25.26], [-2.73, -0.84, 25.16], [-3.22, 5.82, 26.45], [-6.89, -2.39, 6.95], [-7.58, -3.37, 8.3], [-0.27, 4.15, 7.96], [-9.37, -3.24, 8.61], [-6.65, 5.96, 8.88], [-6.67, -2.15, 9.58], [-9.41, -0.57, 10.08], [-0.08, 1.34, 10.38], [-7.83, -1.25, 10.72], [-8.41, -2.74, 11.74], [-6.97, 5.4, 11.8], [-7.71, -4.06, 12.85], [0.0, 4.06, 13.12], [-9.1, 5.93, 13.74], [-6.33, -3.22, 13.74], [-6.33, -0.51, 14.74], [-9.1, -2.19, 14.74], [0.0, 1.35, 15.37], [-7.71, -1.35, 15.63], [-7.0, -2.71, 16.71], [-8.43, 5.41, 16.71], [-7.71, -4.06, 17.79], [0.0, 4.06, 18.06], [-9.1, -3.22, 18.68], [-6.33, 5.93, 18.68], [-6.33, -2.19, 19.68], [-9.1, -0.51, 19.68], [0.0, 1.35, 20.31], [-7.71, -1.35, 20.57], [-8.43, -2.7, 21.66], [-7.01, 5.43, 21.61], [-7.64, 6.78, 22.72], [-10.23, -1.44, 22.96], [-9.01, 5.97, 23.66], [-6.2, -3.12, 23.44], [-6.54, -0.42, 24.72], [-9.02, -2.19, 24.58], [-10.15, -4.01, 25.28], [-7.42, -1.85, 25.52], [-8.43, 5.31, 26.47], [-6.89, 3.03, 6.95], [-7.58, 2.04, 8.3], [-0.27, 9.56, 7.96], [-9.37, 2.18, 8.61], [-6.65, 0.54, 8.88], [-6.67, 3.26, 9.58], [-9.41, 4.85, 10.08], [-0.08, 6.75, 10.38], [-7.83, 4.16, 10.72], [-8.41, 2.68, 11.74], [-6.97, -0.01, 11.8], [-7.71, 1.35, 12.85], [0.0, 9.47, 13.12], [-9.1, 0.51, 13.74], [-6.33, 2.19, 13.74], [-6.33, 4.9, 14.74], [-9.1, 3.22, 14.74], [0.0, 6.77, 15.37], [-7.71, 4.06, 15.63], [-7.0, 2.71, 16.71], [-8.43, 0.0, 16.71], [-7.71, 1.35, 17.79], [0.0, 9.47, 18.06], [-9.1, 2.19, 18.68], [-6.33, 0.51, 18.68], [-6.33, 3.22, 19.68], [-9.1, 4.9, 19.68], [0.0, 6.77, 20.31], [-7.71, 4.06, 20.57], [-8.46, 2.73, 21.62], [-6.99, 0.02, 21.59], [-7.66, 1.41, 22.67], [-10.19, 4.13, 23.01], [-9.09, 0.51, 23.41], [-6.13, 2.11, 23.38], [-6.39, 5.04, 24.42], [-8.87, 3.15, 24.45], [-10.15, 1.34, 25.04], [-7.55, 4.01, 25.42], [-8.25, -0.78, 27.18], [-8.21, 2.11, 39.1], [-0.3, 4.04, 38.57], [-8.84, 4.85, 38.28], [-0.68, 6.83, 37.64], [-2.49, 4.09, 37.69], [-8.05, 2.46, 36.84], [-6.84, 4.4, 36.09], [-9.06, 0.96, 35.34], [-0.51, 3.64, 35.34], [-9.58, 3.73, 34.52], [-0.99, 6.4, 34.54], [-6.67, 4.79, 33.81], [-2.02, 4.87, 33.06], [-7.7, 3.26, 32.33], [-9.38, 0.51, 32.35], [-8.16, 6.05, 31.61], [-9.92, 3.29, 31.52], [-1.91, 5.17, 30.75], [-0.7, 7.1, 30.14], [-6.39, 5.52, 29.08], [-8.04, 2.8, 29.38], [-10.16, -0.73, 28.58], [-8.61, 5.34, 28.11], [-0.35, 7.48, 27.93], [-1.35, 9.33, 39.1], [-3.73, 5.85, 38.57], [-1.98, 1.24, 38.28], [-4.1, 8.64, 37.64], [-5.91, 5.9, 37.69], [-1.19, 9.68, 36.84], [0.01, 0.8, 36.09], [-2.2, 8.18, 35.34], [-3.94, 5.45, 35.34], [-2.72, 0.12, 34.52], [-4.42, 8.2, 34.54], [-10.1, -4.23, 33.81], [-5.45, 6.68, 33.06], [-0.83, -0.33, 32.29], [-2.56, 7.7, 32.32], [-1.3, 2.4, 31.54], [-3.04, -0.36, 31.47], [-5.32, 6.96, 30.69], [-4.11, -1.91, 30.02], [-9.71, -3.65, 29.12], [-1.27, 9.94, 29.08], [-3.27, 6.45, 28.41], [-1.62, 2.01, 28.22], [-4.31, -1.54, 27.69], [-4.78, 0.31, 39.1], [-7.16, -3.18, 38.57], [-5.41, 3.04, 38.28], [-7.53, -0.38, 37.64], [-9.34, -3.12, 37.69], [-4.62, 0.65, 36.84], [-3.42, 2.6, 36.09], [-5.63, -0.84, 35.34], [-7.36, -3.57, 35.34], [-6.15, 1.92, 34.52], [-7.84, -0.82, 34.54], [-3.24, 2.99, 33.81], [-8.88, -2.34, 33.06], [-4.25, 1.43, 32.31], [-5.98, -1.34, 32.3], [-4.8, 4.19, 31.56], [-6.49, 1.45, 31.55], [-8.77, -2.06, 30.71], [-7.55, -0.11, 30.11], [-2.91, 3.64, 29.24], [-4.64, 0.95, 29.37], [-6.91, -2.48, 28.42], [-5.13, 3.67, 28.42], [-7.37, 0.51, 27.81]], "largest_force_eV_per_A": 0.06}, "notes_on_the_results": {"warnings": ["BiGaO₃'s bare levels, and so the dipole, are those of its partly filled plane, and may be far from a real surface's. So may the line-up, where the crystals hardly bond.", "The crystals have begun to react or mix, and the values include that. These atoms have lost at least half of their shortest bonds to their own crystal, and are bonded to the other: 1 Bi of BiGaO₃ (from O to Si)."]}, "run_times": ["structure search with the learned potential PET-MAD and D3 (232 atoms): 540 s on 16 vCPUs (Intel Xeon).", "r²SCAN+rVV10 potentials and edges of a bulk crystal in our DFT code (20 atoms): 7 s on 16 vCPUs (AMD EPYC).", "HSE06 band edges of a bulk crystal in our DFT code (20 atoms): 26 s on 60 vCPUs (AMD EPYC).", "r²SCAN+rVV10 relaxation of a slab in our DFT code, 3 runs (72 to 232 atoms): 153 to 723 s each on 16 vCPUs (Intel Xeon).", "r²SCAN+rVV10 single point of a slab in our DFT code, 2 runs (160 to 232 atoms): 194 to 381 s each on 60 vCPUs (AMD EPYC, Intel Xeon).", "r²SCAN+rVV10 single point of a slab in our DFT code (72 atoms): 71 s on 16 vCPUs (Intel Xeon)."]}